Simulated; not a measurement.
{"formula": "Fr4O5At", "space_group": "I4", "property": "magnetic ground state among collinear orders", "method": {"name": "r²SCAN+rVV10", "program": "dft", "known_error": "On insulators without a U in our tests, it told rightly whether a magnet has a net moment or is an antiferromagnet in 124 of 135, missed measured ordered moments by 0.4 μB on average, and gave an order to 9 of 22 that really have none."}, "notes": ["The moments are spins alone, and a site's is that within a sphere whose radius is about 0.4 of its atom's shortest bond.", "A label such as O2 counts that element's sites, in the structure's order.", "The values with spin–orbit coupling rest on a further run, with no atom moved and the spins started along c. All the others leave it out.", "Nearly all the compounds of At and Fr from which the hull is built are copies of like elements' compounds, so a missing competing phase is likelier than usual.", "Spin–orbit coupling, left out unless a result names it, is strong in At. In our r²SCAN tests it raised four astatides' formation energies by 0.2 eV per At atom, lowered KAtF₄'s by as much, and narrowed the astatides' gaps by up to 0.9 eV."], "caution": "Some of these results are doubtful; see the notes after them.", "values": {"magnetic_order": "antiferromagnetic", "kind_of_order_is_decided_in_this_method": true, "net_moment_μB_per_formula_unit": 0.0, "site_moments_μB": {"O2": [0.2, -0.2], "At": [0.04, -0.04]}, "with_spin_orbit": {"sizes_of_spin_moments_μB": {"O": {"from": 0.01, "to": 0.2}}}, "without_it_on_the_same_k_points": {"sizes_of_spin_moments_μB": {"O": {"from": 0.0, "to": 0.2}}}, "list_of_orders": [{"order": "the ground state's order (spins opposed in half of the O2–O2 pairs at 4.44 Å and half at 5.46 Å)", "energy_meV_per_magnetic_atom": -1.1}, {"order": "spins opposed in half of the O2–O2 pairs at 4.44 Å and all at 5.46 Å", "energy_meV_per_magnetic_atom": -0.4}, {"order": "spins opposed in all of the O2–O2 pairs at 4.44 Å and none at 5.46 Å", "energy_meV_per_magnetic_atom": -0.1}, {"order": "parallel spins", "energy_meV_per_magnetic_atom": 0}]}, "structure": {"cell": {"a": 9.146, "c": 6.085}, "sites": [["Fr", "8c", 0.0948, 0.3023, 0], ["O", "2a", 0, 0, 0.1563], ["O", "8c", 0.0773, 0.2119, 0.5081], ["At", "2a", 0, 0, 0.4763]], "relaxed_in": "r²SCAN+rVV10", "starting_structure": "a guess, made by putting other elements into another crystal's structure, with its cell estimated from like compounds, by learned potentials and a fit to DFT's volumes"}, "ground_state": {"method": "r²SCAN+rVV10", "program": "dft", "energy_above_hull_meV_per_atom": 6}, "notes_on_the_results": {"notes": ["By their coarse meshes of k-points, the list's energies can be several meV off.", "Spins are parallel out to 4.12 Å, and opposed in half of the O2–O2 pairs at 4.44 Å and in half at 4.91 Å.", "This is the lowest state found from 12 collinear starts. The list's distances and energies, per magnetic atom, are from rougher runs with fewer k-points, on the structure relaxed from parallel spins. With the full k-points, and relaxed only where that promised a gain, this state lies 1.0 meV per magnetic atom below parallel spins. Relaxing this order promised next to no gain, so its structure is the one to which the parallel start relaxed. The list leaves out the state without moments, which lies at +44. The atoms that count as magnetic here are 4/5 of the O.", "The ground state's band edges weren't searched for again with spin–orbit coupling, so its gap with that may be too wide.", "Where a spin is spread over several atoms, as here, the gap in r²SCAN+rVV10 was typically about half of HSE06's in our tests."]}}